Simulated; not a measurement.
{"formula": "NiPTe", "space_group": "Pbcn", "property": "plasma frequency and Fermi velocity", "method": {"name": "r²SCAN+rVV10", "program": "The DFT code and BoltzTraP2 26.3.1", "known_error": "In our tests on 28 metals, its plasma frequencies missed the measured ones by 13% in the median and were mostly too high, most of all in the magnets Fe and FeSn, at 1.7 and 2.6 times the measured."}, "notes": ["BoltzTraP2 interpolated the bands from 216 irreducible k-points. The sums over the Fermi surface are at 300 K, without spin–orbit coupling. The plasma frequency is Drude's, unscreened. All electrons are taken to have one mean free path λ, which isn't calculated. Correlations that make electrons heavier are left out."], "caution": "The crystal's structure or ground state is in some doubt; see the notes after the results.", "structure": {"cell": {"a": 12.8, "b": 5.94, "c": 5.936}, "sites": [["Ni", "8d", 0.1333, 0.2148, 0.1209], ["P", "8d", 0.0838, 0.1003, 0.7837], ["Te", "8d", 0.1651, 0.3787, 0.5075]], "relaxed_in": "r²SCAN+rVV10", "starting_structure": "a guess, made by putting other elements into a known structure and scaling its cell"}, "values": {"plasma_frequency_eV": 1.87, "rms_fermi_velocity_1e5_m_per_s": 3.1, "resistivity_times_mean_free_path_1e-16_ohm_m2": 47.2, "lowest_plasma_frequency_eV": 1.7, "highest_plasma_frequency_eV": 2.02, "resistivity_times_mean_free_path_along_best_axis_1e-16_ohm_m2": 41.2, "resistivity_times_mean_free_path_along_worst_axis_1e-16_ohm_m2": 53.4}, "ground_state": {"method": "r²SCAN+rVV10", "program": "dft", "energy_above_hull_meV_per_atom": 137, "magnetic_order": "none"}, "notes_on_the_results": {"notes": ["The plasma frequency is 2.02 eV along c, 1.86 along b and 1.70 along a, with a root mean square of 1.87. On their own k-mesh, these sums have 0.26 states per eV and atom at the Fermi level.", "The resistivity times λ is 41.2 × 10⁻¹⁶ Ω m² along c, 48.7 along b and 53.4 along a, with a harmonic mean of 47.2.", "The remaining notes are on the crystal's structure and ground state.", "The crystal's strongest bonds, judged by their lengths, formed layers before its relaxation, and now form a three-dimensional network."]}, "run_times": {"this_property": ["r²SCAN+rVV10 single point with band energies, 5 runs (24 atoms, 100 k-points): from 35 s (bands at 40 k-points) to 2.5 min (bands at 320 k-points) on 16 vCPUs (Intel Xeon), summing to 6.0 min.", "BoltzTraP2, band interpolation and Boltzmann transport, 3 runs (24 atoms): from 2 s (10 bands, 40 irreducible k-points) to 3 s (12 bands, 216 irreducible k-points) on 4 vCPUs (AMD EPYC), summing to 7 s.", "Together these used 97 vCPU-minutes."]}}